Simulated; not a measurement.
{"property": "how strain changes a point defect's energies", "host": "zinc-blende BN", "formula": "BN", "defect": "Fe on a site of B", "symbol": "Fe_B", "method": "Plane-wave PAW DFT, in a supercell of 256 sites with one k-point away from Γ, Gaussian smearing of 0.01 eV and no symmetry, at 0 K and without vibrations, dispersion or spin–orbit coupling. Each charge starts from its own lowest site, structure and spin, which a search of many sites, rebonded shapes and random moves had found in r²SCAN and HSE06, without strain. HSE06 relaxed the atoms to 0.005 eV/Å without strain, and to 0.01 at each strain of the series. DD-r²SCAN and r²SCAN each moved the atoms again, without strain. Each method has its own lattice and elastic constants, and its cutoff's middle is 510 eV in HSE06, 570 eV in DD-r²SCAN and 570 eV in r²SCAN. DD-r²SCAN is a dielectric-dependent global hybrid on r²SCAN, whose 22.4% of exact exchange is the inverse of r²SCAN's optical permittivity. G₀W₀ gives only the slope of the host's gap, on r²SCAN's orbitals and lattice and among 6×6×6 k-points. Each relaxed cell was searched for lower electronic states, with an open shell's net spin held. A strained one starts from the unstrained structure and magnetic order, so another form may come lower under strain. Dipoles come from the stress less the perfect supercell's, averaged over the defect's own symmetry. Charged formation energies have Kumagai and Oba's correction, with r²SCAN's static permittivity and its slope in the strain. Their dipoles take the band edge's own slope, in place of the program's estimated offset.", "known_error": "Against measurements, and as a share of their mean size, HSE06 missed the volumes of 12 dopants in Si, Ge, GaAs and diamond by 20% on average, the pressure shifts of 16 levels in Si, Ge, GaAs and InP by 19%, and the traceless dipoles of 6 defects in Si and diamond by 26%, with every clear sign right. Most of those levels' shifts are largely the band's own. No other host was checked, and so no oxide or nitride.", "definitions": "Strain and stress are positive in tension. The conventional cell's a lies along x and its b in the plane of x and y, and tensors are listed as xx, yy, zz, yz, xz and xy. The elastic dipole is minus the formation energy's slope in the strain, with the atoms' chemical potentials fixed. The relaxation volume is that energy's slope in the pressure, where 1 Å³ is 6.24 meV/GPa. It's the crystal's change of volume at a fixed number of sites. An atom's listed neighbours are only its nearest, and may leave out bonds that are over about a tenth longer. A charged defect's values depend on where its electrons go, and have the Fermi level tied to the valence band's top unless they name the conduction band. Where a strain splits either edge, dipoles and slopes take its mean, while the series takes the highest valence state and the lowest conduction one. Under biaxial strain the crystal is a film on the named plane with a free face, and under uniaxial stress a bar along the named direction with free sides, both by linear elasticity.", "notes": ["At a biaxial strain of +1% in HSE06, the charge -1 may have changed its form, as its energy is 17 meV lower than the stresses account for.", "At a biaxial strain of +1% in HSE06, the search took the charge -1 to another electronic state, 0.02 eV lower.", "At some strains the program doubted the state or energy of the charge -1 (changed_orbitals)."], "host_crystal": {"space_group": "F-43m", "a_b_c_Å": {"HSE06": [3.596, 3.596, 3.596], "DD-r²SCAN": [3.592, 3.592, 3.592], "r²SCAN": [3.61, 3.61, 3.61]}, "volume_per_atom_Å3": {"HSE06": 5.81, "DD-r²SCAN": 5.79, "r²SCAN": 5.88}, "bulk_modulus_GPa": {"HSE06": 404, "DD-r²SCAN": 411, "r²SCAN": 390}, "elastic_constants_in_HSE06_GPa": {"C11": 841, "C12": 186, "C44": 482}, "band_gap_eV": {"HSE06": 5.8, "DD-r²SCAN": 6.7, "r²SCAN": 5.0}, "gap_under_pressure_meV_per_GPa": {"HSE06": 3.3, "DD-r²SCAN": 3.8, "r²SCAN": 3.3, "G₀W₀": 5.0}, "dipole_to_add_per_unit_charge_for_the_conduction_band_in_HSE06_eV": [1.3, 1.3, 1.3, 0.0, 0.0, 0.0]}, "states": [{"charge": 1, "net_spin_μB": 0, "structure_in_HSE06": {"point_group_within_0.04_Å": "-43m", "in_words": "One Fe has 4 N at 1.73 Å, and lies on a site of B, which in the perfect crystal has 4 neighbours at a mean 1.56 Å.", "nearest_atoms_Å": ["Fe 0.00 0.00 0.00", "N -1.00 -1.00 -1.00", "N 1.00 1.00 -1.00", "N 1.00 -1.00 1.00", "N -1.00 1.00 1.00"]}, "Bader_charges_and_volumes_in_HSE06": "Fe +1.37 e and 7.0 Å³; the perfect host's B +2.24 e and 1.5 Å³; the perfect host's N -2.24 e and 10.1 Å³", "elastic_dipole_eV": {"HSE06": [19.0, 19.0, 19.0, 0.0, 0.0, 0.0], "DD-r²SCAN": [19.2, 19.2, 19.2, 0.0, 0.0, 0.0], "r²SCAN": [18.7, 18.7, 18.7, 0.0, 0.0, 0.0]}, "relaxation_volume_Å3": {"HSE06": 7.5, "DD-r²SCAN": 7.5, "r²SCAN": 7.7}, "relaxation_volume_with_the_Fermi_level_at_the_conduction_band_Å3": {"HSE06": 8.0, "DD-r²SCAN": 8.1, "r²SCAN": 8.2}, "slopes_of_the_formation_energy": {"meV_per_%_of_biaxial_strain": {"(0 0 1)": {"HSE06": -295, "DD-r²SCAN": -301, "r²SCAN": -295}}, "meV_per_%_of_strain_under_uniaxial_stress": {"[1 1 0]": {"HSE06": -149, "DD-r²SCAN": -152, "r²SCAN": -148}}}}, {"charge": 0, "net_spin_μB": 5, "structure_in_HSE06": {"point_group_within_0.04_Å": "-43m", "in_words": "One Fe has 4 N at 1.80 Å, and lies on a site of B, which in the perfect crystal has 4 neighbours at a mean 1.56 Å. The largest moments, in μB, are 3.80 on Fe, 0.17 on N, 0.17 on N and 0.17 on N.", "nearest_atoms_Å": ["Fe 0.00 0.00 0.00", "N -1.04 -1.04 -1.04", "N 1.04 1.04 -1.04", "N 1.04 -1.04 1.04", "N -1.04 1.04 1.04"]}, "Bader_charges_and_volumes_in_HSE06": "Fe +1.57 e and 7.2 Å³", "elastic_dipole_eV": {"HSE06": [25.7, 25.7, 25.7, 0.0, 0.0, 0.0], "DD-r²SCAN": [26.3, 26.3, 26.3, 0.0, 0.0, 0.0], "r²SCAN": [24.9, 24.9, 24.9, 0.0, 0.0, 0.0]}, "relaxation_volume_Å3": {"HSE06": 10.2, "DD-r²SCAN": 10.3, "r²SCAN": 10.2}, "slopes_of_the_formation_energy": {"meV_per_%_of_biaxial_strain": {"(0 0 1)": {"HSE06": -401, "DD-r²SCAN": -413, "r²SCAN": -392}}, "meV_per_%_of_strain_under_uniaxial_stress": {"[1 1 0]": {"HSE06": -202, "DD-r²SCAN": -208, "r²SCAN": -197}}}}, {"charge": -1, "net_spin_μB": 4, "structure_in_HSE06": {"point_group_within_0.04_Å": "-43m", "in_words": "One Fe has 4 N at 1.83 Å, and lies on a site of B, which in the perfect crystal has 4 neighbours at a mean 1.56 Å. The largest moments, in μB, are 3.20 on Fe.", "nearest_atoms_Å": ["Fe 0.00 0.00 0.00", "N -1.05 -1.05 -1.06", "N 1.05 1.05 -1.06", "N 1.05 -1.05 1.06", "N -1.05 1.05 1.06"]}, "Bader_charges_and_volumes_in_HSE06": "Fe +1.21 e and 7.8 Å³", "elastic_dipole_eV": {"HSE06": [27.0, 27.0, 27.0, 0.0, 0.0, 0.0], "DD-r²SCAN": [27.8, 27.8, 27.8, 0.0, 0.0, 0.0], "r²SCAN": [25.9, 25.9, 25.9, 0.0, 0.0, 0.0]}, "relaxation_volume_Å3": {"HSE06": 10.7, "DD-r²SCAN": 10.9, "r²SCAN": 10.6}, "relaxation_volume_with_the_Fermi_level_at_the_conduction_band_Å3": {"HSE06": 10.2, "DD-r²SCAN": 10.2, "r²SCAN": 10.1}, "slopes_of_the_formation_energy": {"meV_per_%_of_biaxial_strain": {"(0 0 1)": {"HSE06": -421, "DD-r²SCAN": -436, "r²SCAN": -408}}, "meV_per_%_of_strain_under_uniaxial_stress": {"[1 1 0]": {"HSE06": -213, "DD-r²SCAN": -220, "r²SCAN": -205}}}}], "levels": [{"transition": "(+1/0)", "above_the_valence_band_eV": {"HSE06": 1.52, "DD-r²SCAN": 1.45, "r²SCAN": 1.57}, "growth_of_its_distance_from_the_valence_band_meV_per_GPa": {"HSE06": 17, "DD-r²SCAN": 17, "r²SCAN": 16}, "growth_of_its_distance_from_the_conduction_band_meV_per_GPa": {"HSE06": -13, "DD-r²SCAN": -14, "r²SCAN": -12}}, {"transition": "(0/-1)", "above_the_valence_band_eV": {"HSE06": 3.22, "DD-r²SCAN": 3.74, "r²SCAN": 2.83}, "growth_of_its_distance_from_the_valence_band_meV_per_GPa": {"HSE06": 3, "DD-r²SCAN": 4, "r²SCAN": 3}, "growth_of_its_distance_from_the_conduction_band_meV_per_GPa": {"HSE06": 0, "DD-r²SCAN": 0, "r²SCAN": 1}}], "agreement_of_the_methods": "Each of the defect's volumes and slopes has 3 methods. Of the 13 that aren't close to zero, they agree on every sign, and their range is a median 2% of the largest size. They agree on the order of the charges' volumes.", "series_in_HSE06": {"hydrostatic_pressure": {"volume_change_%": [-1.5, 0.0, 1.5], "pressure_GPa": [6.24, 0.0, -5.89], "band_gap_eV": [5.824, 5.805, 5.784], "charge_+1": {"change_in_formation_energy_meV": [289, 0, -280], "the_same_at_the_conduction_band_meV": [308, 0, -300], "mean_distance_from_Fe_to_its_4_nearest_N_Å": [1.72, 1.726, 1.733]}, "charge_0": {"change_in_formation_energy_meV": [391, 0, -381], "mean_distance_from_Fe_to_its_4_nearest_N_Å": [1.797, 1.805, 1.812]}, "charge_-1": {"change_in_formation_energy_meV": [411, 0, -402], "mean_distance_from_Fe_to_its_4_nearest_N_Å": [1.82, 1.829, 1.837]}, "(+1/0)_above_the_valence_band_eV": [1.622, 1.52, 1.419], "(0/-1)_above_the_valence_band_eV": [3.244, 3.224, 3.203]}, "biaxial_strain_on_(0 0 1)": {"strain_%": [-2.0, -1.0, 0.0, 1.0, 2.0], "stress_GPa": [-20.32, -9.8, 0.0, 9.12, 17.6], "volume_change_per_unit_strain": 1.56, "band_gap_eV": [5.566, 5.687, 5.805, 5.522, 5.257], "rise_of_the_valence_top_beyond_its_mean_slope_meV": [110, 52, 0, 95, 186], "what_spin–orbit_coupling_would_add_to_that_rise_meV": [-1, -1, 0, -8, -7], "charge_+1": {"change_in_formation_energy_meV": [705, 348, 0, -199, -399], "the_same_at_the_conduction_band_meV": [466, 231, 0, -481, -946], "mean_distance_from_Fe_to_its_4_nearest_N_Å": [1.713, 1.719, 1.726, 1.733, 1.74]}, "charge_0": {"change_in_formation_energy_meV": [800, 401, 0, -401, -801], "mean_distance_from_Fe_to_its_4_nearest_N_Å": [1.789, 1.797, 1.805, 1.813, 1.821]}, "charge_-1": {"change_in_formation_energy_meV": [685, 347, 0, -530, -1056], "mean_distance_from_Fe_to_its_4_nearest_N_Å": [1.811, 1.82, 1.829, 1.838, 1.847]}, "(+1/0)_above_the_valence_band_eV": [1.615, 1.572, 1.52, 1.318, 1.118], "(0/-1)_above_the_valence_band_eV": [3.109, 3.171, 3.224, 3.095, 2.969]}, "uniaxial_stress_along_[1 1 0]": {"strain_%": [-1.0, 0.0, 1.0], "stress_GPa": [-9.84, 0.0, 9.25], "volume_change_per_unit_strain": 0.79, "band_gap_eV": [5.718, 5.805, 5.655], "rise_of_the_valence_top_beyond_its_mean_slope_meV": [53, 0, 47], "what_spin–orbit_coupling_would_add_to_that_rise_meV": [-7, 0, -7], "charge_+1": {"change_in_formation_energy_meV": [202, 0, -102], "the_same_at_the_conduction_band_meV": [115, 0, -252], "mean_distance_from_Fe_to_its_4_nearest_N_Å": [1.723, 1.726, 1.73]}, "charge_0": {"change_in_formation_energy_meV": [200, 0, -204], "mean_distance_from_Fe_to_its_4_nearest_N_Å": [1.801, 1.805, 1.809]}, "charge_-1": {"change_in_formation_energy_meV": [145, 0, -252], "mean_distance_from_Fe_to_its_4_nearest_N_Å": [1.824, 1.829, 1.833]}, "(+1/0)_above_the_valence_band_eV": [1.517, 1.52, 1.417], "(0/-1)_above_the_valence_band_eV": [3.17, 3.224]}}, "run_times": ["HSE06 relaxation and search for lower states of the perfect supercell, in the DFT code (256 atoms): 29 s on one H200.", "HSE06 relaxation and search for lower states, in the DFT code, 4 runs (256 atoms): 30 to 75 s each on one H100.", "HSE06 relaxations and searches for lower states under strain of the perfect supercell, in the DFT code (256 atoms): 44 s on one H100.", "HSE06 relaxations and searches for lower states under strain of the perfect supercell, in the DFT code, 2 runs (256 atoms): 46 to 103 s each on one H200.", "HSE06 relaxations and searches for lower states under strain, in the DFT code, 3 runs (256 atoms): 198 to 456 s each on one H100.", "DD-r²SCAN relaxation and search for lower states of the perfect supercell, in the DFT code (256 atoms): 29 s on one H200.", "DD-r²SCAN relaxation and search for lower states, in the DFT code, 3 runs (256 atoms): 39 to 96 s each on one H100.", "r²SCAN relaxation and search for lower states of the perfect supercell, in the DFT code (256 atoms): 100 s on 8 vCPUs (AMD EPYC).", "r²SCAN relaxation and search for lower states, in the DFT code, 3 runs (256 atoms): 274 to 1,164 s each on 8 vCPUs (AMD EPYC, Intel Xeon)."]}